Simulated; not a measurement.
{"property": "how strain changes a point defect's energies", "host": "rhombohedral LaAlO3", "formula": "LaAlO3", "defect": "F on a site of O paired with Mg on a site of Al", "symbol": "F_O–Mg_Al", "method": "Plane-wave PAW DFT, in a supercell of 160 sites with one k-point away from Γ, Gaussian smearing of 0.01 eV and no symmetry, at 0 K and without vibrations, dispersion or spin–orbit coupling. Each charge starts from its own lowest site, structure and spin, which a search of many sites, rebonded shapes and random moves had found in r²SCAN and HSE06, without strain and with an older build. HSE06 relaxed the atoms to 0.005 eV/Å without strain, and to 0.01 at each strain of the series. DD-r²SCAN, r²SCAN and HSEsol each moved the atoms again, without strain. Each method has its own lattice and elastic constants, and its cutoff's middle is 510 eV in HSE06, 570 eV in DD-r²SCAN, 570 eV in r²SCAN and 570 eV in HSEsol. DD-r²SCAN is a dielectric-dependent global hybrid on r²SCAN, whose 22.6% of exact exchange is the inverse of r²SCAN's optical permittivity. Each relaxed cell was searched for lower electronic states, with an open shell's net spin held. A strained one starts from the unstrained structure and magnetic order, so another form may come lower under strain. Dipoles come from the stress less the perfect supercell's, averaged over the defect's own symmetry. Charged formation energies have Kumagai and Oba's correction, with r²SCAN's static permittivity and its slope in the strain. Their dipoles take the band edge's own slope, in place of the program's estimated offset.", "known_error": "Against measurements, and as a share of their mean size, HSE06 missed the volumes of 12 dopants in Si, Ge, GaAs and diamond by 20% on average, the pressure shifts of 16 levels in Si, Ge, GaAs and InP by 19%, and the traceless dipoles of 6 defects in Si and diamond by 26%, with every clear sign right. Most of those levels' shifts are largely the band's own. No other host was checked, and so no oxide or nitride.", "definitions": "Strain and stress are positive in tension. The conventional cell's a lies along x and its b in the plane of x and y, and tensors are listed as xx, yy, zz, yz, xz and xy. The elastic dipole is minus the formation energy's slope in the strain, with the atoms' chemical potentials fixed. The relaxation volume is that energy's slope in the pressure, where 1 Å³ is 6.24 meV/GPa. It's the crystal's change of volume at a fixed number of sites. An atom's listed neighbours are only its nearest, and may leave out bonds that are over about a tenth longer. A charged defect's values depend on where its electrons go, and have the Fermi level tied to the valence band's top unless they name the conduction band. Where a strain splits either edge, dipoles and slopes take its mean, while the series takes the highest valence state and the lowest conduction one. Under biaxial strain the crystal is a film on the named plane with a free face, and under uniaxial stress a bar along the named direction with free sides, both by linear elasticity. Slopes are for the printed orientation under each equivalent plane or direction. The series takes at each sign the one that lowers the energy most, as if the defect could turn. Each charge is oriented and turned by itself, so the difference of two charges' printed slopes needn't be a level's. The values hold only for the printed form and its copies under the host's symmetry. Any form on an unlike site or along an unlike bond wasn't strained, though it can lie close in energy and have slopes of the other sign.", "notes": ["This host's stress is far from linear in a strain of 1%, so its elastic constants, and the volumes and slopes that rest on them, are rough.", "All the methods share a supercell and k-point that needn't have the host's symmetry. Where an unpaired electron has nearly equal orbitals to choose from, that can pick one or turn the dipole.", "r²SCAN has no value for the charge +2, since a carrier spread over the supercell.", "At a biaxial strain of -2% in HSE06, the charge +2 may have changed its form, as its energy is 228 meV higher than the stresses account for.", "At a biaxial strain of -1% in HSE06, the charge +2 may have changed its form, as an atom moved 0.20 Å and its energy is 18 meV higher than the stresses account for.", "r²SCAN has no value for the charge +1, since a carrier spread over the supercell.", "At a biaxial strain of -2% in HSE06, the charge +1 may have changed its form, as its energy is 148 meV higher than the stresses account for.", "The series has no value for the charge +1 at a biaxial strain of -1%, since the whole supercell distorted, so the strained host may not be stable around it.", "The series has no value for the charge 0 at a biaxial strain of -2% and a biaxial strain of -1%, since the whole supercell distorted, so the strained host may not be stable around it."], "host_crystal": {"space_group": "R-3c", "a_b_c_Å": {"HSE06": [5.359, 5.359, 13.07], "DD-r²SCAN": [5.341, 5.341, 13.046], "r²SCAN": [5.369, 5.369, 13.111], "HSEsol": [5.32, 5.32, 12.979]}, "volume_per_atom_Å3": {"HSE06": 10.83, "DD-r²SCAN": 10.74, "r²SCAN": 10.91, "HSEsol": 10.6}, "bulk_modulus_GPa": {"HSE06": 200, "DD-r²SCAN": 211, "r²SCAN": 200, "HSEsol": 211}, "elastic_constants_in_HSE06_GPa": {"C11": 333, "C12": 166, "C13": 95, "C14": 47, "C24": -47, "C33": 425, "C44": 115, "C56": 47, "C66": 83}, "band_gap_eV": {"HSE06": 5.46, "DD-r²SCAN": 6.22, "r²SCAN": 4.39, "HSEsol": 5.35}, "gap_under_pressure_meV_per_GPa": {"HSE06": -9.1, "DD-r²SCAN": -8.3, "r²SCAN": -5.9, "HSEsol": -11.1}, "dipole_to_add_per_unit_charge_for_the_conduction_band_in_HSE06_eV": [-3.9, -3.9, 2.6, 0.0, 0.0, 0.0]}, "states": [{"charge": 2, "net_spin_μB": 2, "structure_in_HSE06": {"point_group_within_0.04_Å": "1", "in_words": "One Mg has 5 O at 1.94 to 2.06 Å and 1 F at 2.01 Å, and lies on a site of Al, which in the perfect crystal has 6 neighbours at a mean 1.90 Å. One F has 1 Al at 1.94 Å, 1 Mg at 2.01 Å, 1 La at 2.57 Å and 2 La at 2.74 to 2.80 Å, and lies on a site of O, which in the perfect crystal has 6 neighbours at a mean 2.42 Å. The host's other largest moves are O by 0.30 Å. The largest moments, in μB, are 0.45 on O, 0.42 on O, 0.39 on O and 0.37 on O.", "nearest_atoms_Å": ["Mg 0.76 0.30 -0.59", "F -0.77 -0.28 0.59", "Al -2.04 -1.28 1.66", "O 2.27 0.89 -1.65", "O 0.48 -1.34 -1.63", "O -0.58 1.32 -1.60", "O 1.90 -0.77 0.76", "O 1.02 1.90 0.69", "La -2.05 1.94 0.50", "La 0.72 0.34 2.80", "La -2.00 -1.26 -1.73", "O 2.10 -2.13 2.62", "O 2.11 2.70 2.61"]}, "Bader_charges_and_volumes_in_HSE06": "Mg +1.74 e and 4.1 Å³; F -0.90 e and 10.5 Å³; the perfect host's Al +2.59 e and 3.1 Å³; the perfect host's La +2.19 e and 16.3 Å³; the perfect host's O -1.59 e and 11.6 Å³", "elastic_dipole_eV": {"HSE06": [15.3, 13.3, 6.0, 1.8, -2.2, -2.8], "DD-r²SCAN": [15.4, 13.6, 5.6, 2.1, -2.6, -2.6], "HSEsol": [14.9, 13.0, 5.6, 1.9, -2.2, -3.0]}, "relaxation_volume_Å3": {"HSE06": 9.3, "DD-r²SCAN": 8.9, "HSEsol": 8.6}, "relaxation_volume_with_the_Fermi_level_at_the_conduction_band_Å3": {"HSE06": 6.4, "DD-r²SCAN": 6.2, "HSEsol": 5.1}, "slopes_of_the_formation_energy": {"meV_per_%_of_biaxial_strain": {"(0 0 1)": {"HSE06": -259, "DD-r²SCAN": -266, "HSEsol": -253}}, "meV_per_%_of_strain_under_uniaxial_stress": {"[1 0 0]": {"HSE06": -61, "DD-r²SCAN": -63, "HSEsol": -48}, "[1 1 0]": {"HSE06": -30, "DD-r²SCAN": -42, "HSEsol": -17}, "[0 1 0]": {"HSE06": -81, "DD-r²SCAN": -82, "HSEsol": -74}}}}, {"charge": 1, "net_spin_μB": 1, "structure_in_HSE06": {"point_group_within_0.04_Å": "1", "in_words": "One Mg has 5 O at 1.95 to 2.09 Å and 1 F at 2.01 Å, and lies on a site of Al, which in the perfect crystal has 6 neighbours at a mean 1.90 Å. One F has 1 Al at 1.92 Å, 1 Mg at 2.01 Å, 1 La at 2.57 Å and 2 La at 2.76 Å, and lies on a site of O, which in the perfect crystal has 6 neighbours at a mean 2.42 Å. The largest moments, in μB, are 0.44 on O and 0.38 on O.", "nearest_atoms_Å": ["Mg 0.75 0.33 -0.58", "F -0.76 -0.31 0.58", "Al -2.02 -1.27 1.67", "O 2.28 0.89 -1.65", "O -0.60 1.29 -1.64", "O 0.48 -1.33 -1.63", "O 0.94 1.89 0.62", "O 1.92 -0.77 0.75", "La -1.99 1.95 0.51", "La 0.76 0.39 2.78", "La -1.98 -1.24 -1.71", "O 2.12 -2.11 2.63"]}, "Bader_charges_and_volumes_in_HSE06": "Mg +1.74 e and 4.1 Å³; F -0.90 e and 10.4 Å³", "elastic_dipole_eV": {"HSE06": [13.6, 9.2, 6.4, 4.4, 0.9, 0.2], "DD-r²SCAN": [13.2, 9.4, 6.2, 4.9, 0.8, 0.1], "HSEsol": [13.4, 8.8, 6.1, 4.5, 0.9, 0.1]}, "relaxation_volume_Å3": {"HSE06": 7.9, "DD-r²SCAN": 7.4, "HSEsol": 7.2}, "relaxation_volume_with_the_Fermi_level_at_the_conduction_band_Å3": {"HSE06": 6.4, "DD-r²SCAN": 6.0, "HSEsol": 5.5}, "slopes_of_the_formation_energy": {"meV_per_%_of_biaxial_strain": {"(0 0 1)": {"HSE06": -199, "DD-r²SCAN": -199, "HSEsol": -194}}, "meV_per_%_of_strain_under_uniaxial_stress": {"[1 0 0]": {"HSE06": -50, "DD-r²SCAN": -46, "HSEsol": -40}, "[1 1 0]": {"HSE06": -38, "DD-r²SCAN": -43, "HSEsol": -29}, "[0 1 0]": {"HSE06": -43, "DD-r²SCAN": -50, "HSEsol": -38}}}}, {"charge": 0, "net_spin_μB": 0, "structure_in_HSE06": {"point_group_within_0.1_Å": "1", "in_words": "One Mg has 5 O at 1.95 to 1.99 Å and 1 F at 2.03 Å, and lies on a site of Al, which in the perfect crystal has 6 neighbours at a mean 1.90 Å. One F has 1 Al at 1.93 Å, 1 Mg at 2.03 Å, 1 La at 2.57 Å and 2 La at 2.75 Å, and lies on a site of O, which in the perfect crystal has 6 neighbours at a mean 2.42 Å.", "nearest_atoms_Å": ["Mg 0.76 0.33 -0.58", "F -0.77 -0.31 0.58", "Al -2.02 -1.28 1.68", "O 2.24 0.94 -1.69", "O 0.46 -1.30 -1.66", "O 1.97 -0.70 0.61", "O 0.91 1.90 0.62", "O -0.61 1.31 -1.63", "La -1.99 1.95 0.52", "La -1.99 -1.24 -1.70", "La 0.77 0.35 2.76"]}, "Bader_charges_and_volumes_in_HSE06": "Mg +1.74 e and 4.0 Å³; F -0.90 e and 10.4 Å³", "elastic_dipole_eV": {"HSE06": [9.1, 9.5, 7.9, 0.3, 1.0, 0.2], "DD-r²SCAN": [8.7, 9.1, 7.8, 0.4, 1.0, 0.1], "r²SCAN": [8.5, 8.8, 7.6, 0.3, 0.8, 0.3], "HSEsol": [8.8, 9.1, 7.6, 0.4, 1.0, 0.2]}, "relaxation_volume_Å3": {"HSE06": 7.1, "DD-r²SCAN": 6.5, "r²SCAN": 6.6, "HSEsol": 6.5}, "slopes_of_the_formation_energy": {"meV_per_%_of_biaxial_strain": {"(0 0 1)": {"HSE06": -150, "DD-r²SCAN": -144, "r²SCAN": -139, "HSEsol": -143}}, "meV_per_%_of_strain_under_uniaxial_stress": {"[1 0 0]": {"HSE06": -28, "DD-r²SCAN": -29, "r²SCAN": -26, "HSEsol": -21}, "[1 1 0]": {"HSE06": -32, "DD-r²SCAN": -33, "r²SCAN": -33, "HSEsol": -25}, "[0 1 0]": {"HSE06": -39, "DD-r²SCAN": -40, "r²SCAN": -34, "HSEsol": -33}}}}], "levels": [{"transition": "(+2/+1)", "above_the_valence_band_eV": {"HSE06": 0.09, "DD-r²SCAN": 0.48, "HSEsol": 0.05}, "growth_of_its_distance_from_the_valence_band_meV_per_GPa": {"HSE06": -9, "DD-r²SCAN": -10, "HSEsol": -9}, "growth_of_its_distance_from_the_conduction_band_meV_per_GPa": {"HSE06": 0, "DD-r²SCAN": 1, "HSEsol": -3}}, {"transition": "(+1/0)", "above_the_valence_band_eV": {"HSE06": 0.22, "DD-r²SCAN": 0.62, "HSEsol": 0.18}, "growth_of_its_distance_from_the_valence_band_meV_per_GPa": {"HSE06": -5, "DD-r²SCAN": -5, "HSEsol": -5}, "growth_of_its_distance_from_the_conduction_band_meV_per_GPa": {"HSE06": -4, "DD-r²SCAN": -3, "HSEsol": -6}}], "agreement_of_the_methods": "Each of the defect's volumes and slopes has 3 to 4 methods. Of the 20 that aren't close to zero, they agree on every sign, and their range is a median 16% of the largest size. They agree on the order of the charges' volumes.", "series_in_HSE06": {"hydrostatic_pressure": {"volume_change_%": [-1.5, 0.0, 1.5], "pressure_GPa": [3.1, 0.0, -2.89], "band_gap_eV": [5.426, 5.456, 5.486], "charge_+2": {"change_in_formation_energy_meV": [172, 0, -176], "the_same_at_the_conduction_band_meV": [112, 0, -117], "mean_distance_from_Mg_to_its_5_nearest_O_Å": [1.983, 1.999, 2.015], "mean_distance_from_F_to_its_1_nearest_Al_Å": [1.926, 1.941, 1.956]}, "charge_+1": {"change_in_formation_energy_meV": [146, 0, -149], "the_same_at_the_conduction_band_meV": [116, 0, -119], "mean_distance_from_Mg_to_its_5_nearest_O_Å": [1.977, 1.991, 2.006], "mean_distance_from_F_to_its_1_nearest_Al_Å": [1.909, 1.923, 1.936]}, "charge_0": {"change_in_formation_energy_meV": [131, 0, -132], "mean_distance_from_Mg_to_its_5_nearest_O_Å": [1.963, 1.977, 1.991], "mean_distance_from_F_to_its_1_nearest_Al_Å": [1.915, 1.928, 1.942]}, "(+2/+1)_above_the_valence_band_eV": [0.068, 0.094, 0.121], "(+1/0)_above_the_valence_band_eV": [0.205, 0.221, 0.237]}, "biaxial_strain_on_(0 0 1)": {"strain_%": [-2.0, -1.0, 0.0, 1.0, 2.0], "stress_GPa": [-9.81, -4.72, 0.0, 4.4, 8.5], "volume_change_per_unit_strain": 1.55, "band_gap_eV": [5.244, 5.36, 5.456, 5.516, 5.526], "rise_of_the_valence_top_beyond_its_mean_slope_meV": [13, 3, 0, 23, 87], "charge_+2": {"change_in_formation_energy_meV": [602, 204, 0, -223, -380], "the_same_at_the_conduction_band_meV": [178, 12, 0, -104, -240], "mean_distance_from_Mg_to_its_5_nearest_O_Å": [1.961, 1.976, 1.999, 2.018, 2.037], "mean_distance_from_F_to_its_1_nearest_Al_Å": [1.906, 1.919, 1.941, 1.96, 1.98]}, "charge_+1": {"change_in_formation_energy_meV": [392, null, 0, -183, -336], "the_same_at_the_conduction_band_meV": [180, null, 0, -123, -266], "mean_distance_from_Mg_to_its_5_nearest_O_Å": [1.963, null, 1.991, 2.008, 2.026], "mean_distance_from_F_to_its_1_nearest_Al_Å": [1.898, null, 1.923, 1.941, 1.959]}, "charge_0": {"change_in_formation_energy_meV": [null, null, 0, -153, -314], "mean_distance_from_Mg_to_its_5_nearest_O_Å": [null, null, 1.977, 1.993, 2.009], "mean_distance_from_F_to_its_1_nearest_Al_Å": [null, null, 1.928, 1.944, 1.961]}, "(+2/+1)_above_the_valence_band_eV": [-0.116, null, 0.094, 0.135, 0.138], "notes": ["At -2%, (+2/+1) lies in the valence band, so the charge +2 isn't stable in the gap there, though the supercell holds it."], "(+1/0)_above_the_valence_band_eV": [null, null, 0.221, 0.25, 0.242]}, "uniaxial_stress_along_[1 0 0]_unless_another_is_named": {"strain_%": [-1.0, 0.0, 1.0], "stress_GPa": [-2.82, 0.0, 3.0], "volume_change_per_unit_strain": 0.34, "band_gap_eV": [4.99, 5.456, 5.163], "rise_of_the_valence_top_beyond_its_mean_slope_meV": [78, 0, 32], "charge_+2": {"direction": ["[1 1 0]", null, "[0 1 0]"], "change_in_formation_energy_meV": [214, 0, 12], "the_same_at_the_conduction_band_meV": [-719, 0, -574], "mean_distance_from_Mg_to_its_5_nearest_O_Å": [1.994, 1.999, 2.004], "mean_distance_from_F_to_its_1_nearest_Al_Å": [1.926, 1.941, 1.932]}, "charge_+1": {"direction": ["[1 1 0]", null, "[1 0 0]"], "change_in_formation_energy_meV": [126, 0, -3], "the_same_at_the_conduction_band_meV": [-340, 0, -296], "mean_distance_from_Mg_to_its_5_nearest_O_Å": [1.987, 1.991, 1.993], "mean_distance_from_F_to_its_1_nearest_Al_Å": [1.909, 1.923, 1.93]}, "charge_0": {"direction": ["[1 0 0]", null, "[0 1 0]"], "change_in_formation_energy_meV": [16, 0, -48], "mean_distance_from_Mg_to_its_5_nearest_O_Å": [1.975, 1.977, 1.982], "mean_distance_from_F_to_its_1_nearest_Al_Å": [1.924, 1.928, 1.922]}, "(+2/+1)_above_the_valence_band_eV": [0.006, 0.094, 0.079], "(+1/0)_above_the_valence_band_eV": [0.111, 0.221, 0.175]}}, "run_times": ["HSE06 relaxation and search for lower states of the perfect supercell, in the DFT code (160 atoms): 37 s on one H200.", "HSE06 relaxation and search for lower states, in the DFT code, 3 runs (160 atoms): 44 to 67 s each on one H100.", "HSE06 relaxations and searches for lower states under strain of the perfect supercell, in the DFT code, 5 runs (160 atoms): 50 to 96 s each on one H200.", "HSE06 relaxations and searches for lower states under strain, in the DFT code, 3 runs (160 atoms): 241 to 280 s each on one H100.", "DD-r²SCAN relaxation and search for lower states of the perfect supercell, in the DFT code (160 atoms): 49 s on one H200.", "DD-r²SCAN relaxation and search for lower states, in the DFT code, 3 runs (160 atoms): 48 to 70 s each on one H100.", "r²SCAN relaxation and search for lower states of the perfect supercell, in the DFT code (160 atoms): 339 s on 8 vCPUs (AMD EPYC).", "r²SCAN relaxation and search for lower states, in the DFT code, 3 runs (160 atoms): 242 to 892 s each on 8 vCPUs (AMD EPYC 9755).", "HSEsol relaxation and search for lower states of the perfect supercell, in the DFT code (160 atoms): 37 s on one H200.", "HSEsol relaxation and search for lower states, in the DFT code, 3 runs (160 atoms): 44 to 86 s each on one H100."]}